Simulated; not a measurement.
{"material": "Pm-3m Cu₃Au(110) on P-4m2 HgCdTe₂(112) [zincblende (110)]", "family": "metals on semiconductors and insulators", "design": {"substrate": "HgCdTe2", "film": "Cu3Au", "fit": 1}, "method": "One abrupt interface between two stoichiometric slabs in vacuum, at 0 K, with the film strained to the substrate. Indices are on the axes of each space group's standard setting. Each crystal was relaxed beforehand in r²SCAN+rVV10 in VASP. The learned potential PET-MAD ranked its faces and endings, and with D3 chose the arrangement, and but for magnetic metals and some other magnets set the film's thinning and inner displacements and each slab's far face, which DFT holds as they are. r²SCAN+rVV10 in our DFT code (PAW, 480 eV, dipole correction) relaxed up to 6 Å on each side of the interface, and the same atoms of each slab alone, for up to three pairs of endings. The values are those of the pair with the highest work of separation less the cost of its two cuts, which is the potential's less what the bare slabs gain in DFT. Band edges are those of the unstrained bulk crystals in HSE06, plus any spin–orbit shift from r²SCAN in VASP, lined up by the atoms' potentials in each slab's middle, and followed to the interface along any field there.", "check_against_measurements": {"summary": "The barriers were compared with published measurements on 249 pairs, whatever face was measured and with a pair's two barriers related by its measured gap, and were 0.45 eV off for electrons and 0.53 for holes (root mean square), with the largest misses on wide gaps. Their differences between two substrates under one metal beat predicting none, though for electrons only narrowly without the gaps of over 5 eV, but those between two metals on one substrate didn't: they were 0.44 eV off against 0.38, though 70% of those measured at 0.2 eV or more had the right sign. The works were compared with those of 62 pairs, mostly from liquid drops on ceramics or glass and then raised by 28% (the median by which the solid metals' calculated surface energies exceed their liquids' measured surface tensions), and were 0.76 J/m² too high on average, most of all on nitrides, SiC and diamond, and their differences were worse than predicting none (1.04 against 0.54 J/m²). The dipole is unchecked. Where two metals' barriers were calculated to differ by 0.65 eV or more, the measured difference was typically a third of that, so a ranking of metals is the calculation's, and may not hold in real contacts. The 25 electron barriers that were calculated at 0.6 eV or less, with 1.5 eV or more for holes, were 0.5 eV too low on average. About a fifth of the library was added after this comparison: most of its magnets, ordered alloys and semimetals, every crystal of over 24 atoms, and those with Pr, Nd or a noble gas. Eleven electron barriers with those metals, seven of them Cr's, were then 0.77 eV off, or 0.43 without Cr on BN, which was 2.2 eV too low. Three more were stopped unfinished.", "properties": {"electron barrier": {"bar": "missed, with an error in a change of substrate of 0.63 eV, against a bar of 0.40 and 1.31 for predicting no change", "least_change_taken_as_resolved": "0.65 eV"}, "hole barrier": {"bar": "missed, with an error in a change of substrate of 0.80 eV, against a bar of 0.40 and 1.71 for predicting no change", "least_change_taken_as_resolved": "0.8 eV"}}, "failed": {"a barrier's change between two metals on one substrate": "an error of 0.44 eV, against a bar of 0.40 and 0.38 for predicting no change", "work of separation": "an error in a change of 1.04 J/m², against a bar of 0.45 and 0.54 for predicting no change"}}, "known_limit": "Against measurements of liquid metals on crystals with a gap, this method's works of separation did worse than predicting no change. They are those of ideal, clean faces, and can be many times the measured ones, above all on diamond, SiC and nitrides.", "warnings": ["Spin–orbit coupling may close or invert HgCdTe₂'s gap, which these edges don't allow for, so they may be out by a few tenths of an eV.", "HgCdTe₂ is a small ordered cell, which stands for a crystal whose mixed atoms are usually disordered. Its gap and band edges may differ from a random one's by a few tenths of an eV.", "Nothing tests how far the two crystals would react in time, or whether this interface could be grown. Other faces, endings or oxygen contents can give very different values."], "caution": "Some of these results are doubtful; see the notes after them.", "substrate": {"formula": "HgCdTe2", "space_group": "P-4m2", "lattice_lengths_A": [4.609, 4.609, 6.555], "face": "(112)", "cells_in_the_ending": 1, "outer_planes_before_relaxing": "HgCdTe₂, HgCdTe₂ at 2.3 Å", "on_the_relaxed_bare_face": "each element's outermost atom lies at a depth of 0.0 Å for Te, 0.8 Å for Hg and 0.9 Å for Cd", "hse06_gap_eV": 0.43, "r2scan_rvv10_gap_without_spin_orbit_coupling_eV": 0.29, "spin_orbit_coupling_included": true, "bare_ionisation_energy_eV": 5.16, "bare_electron_affinity_eV": 4.72}, "film": {"formula": "Cu3Au", "space_group": "Pm-3m", "lattice_lengths_A": [3.726, 3.726, 3.726], "face": "(110)", "cells_in_the_ending": 1, "outer_planes_before_relaxing": "CuAu, Cu₂ at 1.3 Å, CuAu at 2.6 Å", "on_the_relaxed_bare_face": "each element's outermost atom lies at a depth of 0.0 Å for Au and 0.0 Å for Cu", "note": "The lattice lengths are the unstrained crystal's, and the bare levels the strained film's.", "bare_work_function_eV": 4.72}, "fit": "3 cells of Cu₃Au(110) on 1 of HgCdTe₂(112), with [1-11] along [1-10], in 60.3 Å² and 100 atoms; the film is strained by +1.3% and +1.0% in the plane and −0.7% along its normal", "values": {"electron_barrier_eV": -0.26, "hole_barrier_eV": 0.69, "work_of_separation_J_per_m2": 1.42, "shortest_distance_across_A": 2.61, "interface_dipole_eV": 0.25}, "standard_errors": {"work_of_separation_J_per_m2": 0.02, "electron_barrier_eV": 0.26, "hole_barrier_eV": 0.26, "interface_dipole_eV": 0.27, "shortest_distance_across_A": 0.01}, "definitions": {"electron_barrier_eV": "The substrate's conduction edge less the Fermi level.", "hole_barrier_eV": "The Fermi level less the substrate's valence edge.", "work_of_separation_J_per_m2": "The energy to part the interface into two relaxed slabs, with the film still strained.", "shortest_distance_across_A": "The shortest distance between an atom of the substrate and one of the film.", "interface_dipole_eV": "How far joining raises the film's levels against the substrate's, from where a common vacuum level puts them.", "standard_errors": "Rough allowances for tied endings, a field in a slab, charge in r²SCAN's bands or a semimetal's gap on the k-mesh. They aren't statistical, and leave out the method's own error."}, "search": ["the learned potential PET-MAD, with D3's dispersion, relaxed 32 placings of 2 pairs of endings, and has a work of separation of 1.52 J/m² for this one", "HgCdTe₂ ends, before relaxing and in one cell of its face, in HgCdTe₂, HgCdTe₂ at 2.3 Å", "Cu₃Au ends, before relaxing and in one cell of its face, in CuAu, Cu₂ at 1.3 Å, CuAu at 2.6 Å", "HgCdTe₂'s indices are on its ordered cell's axes, and its (112) is the (110) face of its parent zincblende"], "other_endings": ["in the same DFT with Cu₃Au ending in Cu₂, CuAu at 1.3 Å, Cu₂ at 2.6 Å, which ranks 0.04 J/m² behind: electron barrier −0.33 eV, hole barrier 0.76 eV, dipole +0.09 eV and work of separation 1.37 J/m², with a bare work function of 4.49 eV for Cu₃Au and Cu–Hg nearest across (its joined cell's furthest atom, of Hg, moved 0.92 Å; less sure, for charge in r²SCAN's own bands and a negative barrier)", "another pair of endings ties with the first, in this ranking or in the potential's alone, so its values could have come first"], "bonding": "shortest distance across 2.61 Å (Cu–Hg, the film's atom first); contacts within 1.17 times their covalent radii and 0.7 Å of both atoms' shortest: Cu–Hg 5.0 per nm² at 2.61–2.70 Å, Cu–Te 10.0 per nm² at 2.61–3.14 Å, Au–Cd 3.3 per nm² at 2.77–2.78 Å, Cu–Cd 5.0 per nm² at 2.79–2.88 Å, Au–Te 6.6 per nm² at 2.79–3.01 Å, Au–Hg 3.3 per nm² at 2.99–3.08 Å", "structure": {"cell_A": [[6.518, 0.0, 0.0], [0.0, 9.244, 0.0], [0.0, 0.0, 48.0]], "symbols": "Te Hg Cd Te Te Hg Cd Te Te Hg Cd Te Te Hg Cd Te Te Hg Cd Te Te Hg Cd Te Te Hg Cd Te Te Hg Cd Te Te Hg Cd Te Te Hg Cd Te Cu Cu Cu Au Cu Cu Cu Au Cu Cu Cu Au Cu Cu Cu Au Cu Cu Cu Au Cu Cu Cu Au Cu Cu Cu Au Cu Cu Cu Au Cu Cu Cu Au Cu Cu Cu Au Cu Cu Cu Au Cu Cu Cu Au Cu Cu Cu Au Cu Cu Cu Au Cu Cu Cu Au", "substrate_atoms": 40, "positions_from_the_learned_potential_A": [[4.77, 6.88, 6.82], [6.07, 9.22, 7.64], [6.08, 4.57, 7.66], [4.72, 2.28, 6.86], [1.7, 4.58, 9.41], [3.41, 6.88, 9.26], [3.31, 2.25, 9.3], [1.68, 9.18, 9.41], [4.89, 2.23, 11.68], [0.0, 4.54, 11.68], [0.0, 9.17, 11.68], [4.89, 6.86, 11.69], [1.63, 9.17, 13.99], [3.26, 2.25, 13.99], [3.26, 6.87, 13.99], [1.63, 4.56, 14.0], [4.89, 6.88, 16.3], [0.0, 9.19, 16.31], [0.0, 4.57, 16.31], [4.89, 2.26, 16.31], [1.63, 4.58, 18.61], [3.26, 6.89, 18.62], [3.26, 2.27, 18.62], [1.63, 9.21, 18.62], [4.89, 2.28, 20.92], [0.0, 4.6, 20.93], [0.0, 9.22, 20.93], [4.89, 6.91, 20.93], [1.63, 9.23, 23.23], [3.26, 2.3, 23.24], [3.26, 6.92, 23.24], [1.63, 4.61, 23.24], [4.85, 6.84, 25.59], [6.51, 9.14, 25.48], [6.45, 4.54, 25.43], [4.87, 2.22, 25.56], [1.36, 4.29, 27.96], [4.23, 6.92, 28.35], [3.77, 2.58, 28.08], [1.27, 9.06, 28.07], [3.65, 2.69, 41.18], [1.65, 4.11, 41.18], [1.56, 1.86, 40.13], [5.91, 3.4, 40.18], [1.54, 4.18, 38.74], [3.75, 2.62, 38.75], [5.91, 3.4, 37.51], [1.56, 1.86, 37.49], [3.73, 2.63, 36.2], [1.56, 4.17, 36.2], [1.56, 1.86, 34.89], [5.91, 3.4, 34.89], [1.56, 4.16, 33.62], [3.73, 2.62, 33.61], [5.89, 3.4, 32.31], [1.57, 1.86, 32.26], [3.77, 2.61, 30.99], [1.49, 4.21, 31.07], [1.54, 1.9, 29.63], [5.87, 3.43, 29.69], [5.82, 5.77, 41.18], [3.82, 7.19, 41.18], [3.74, 4.94, 40.13], [1.56, 6.48, 40.18], [3.72, 7.26, 38.74], [5.93, 5.7, 38.75], [1.56, 6.48, 37.51], [3.74, 4.94, 37.49], [5.91, 5.71, 36.2], [3.73, 7.25, 36.2], [3.73, 4.94, 34.89], [1.56, 6.48, 34.89], [3.73, 7.25, 33.59], [5.91, 5.71, 33.6], [1.56, 6.48, 32.28], [3.73, 4.93, 32.32], [5.87, 5.75, 30.99], [3.77, 7.23, 30.98], [3.61, 4.8, 29.74], [1.54, 6.49, 29.67], [1.47, 8.85, 41.18], [6.0, 1.02, 41.18], [5.91, 8.02, 40.13], [3.74, 0.32, 40.18], [5.89, 1.1, 38.74], [1.58, 8.78, 38.75], [3.74, 0.32, 37.51], [5.91, 8.02, 37.49], [1.56, 8.79, 36.2], [5.91, 1.09, 36.2], [5.91, 8.02, 34.89], [3.73, 0.32, 34.89], [5.92, 1.09, 33.61], [1.56, 8.81, 33.62], [3.74, 0.31, 32.31], [5.91, 8.03, 32.32], [1.63, 8.74, 31.07], [5.87, 1.14, 31.04], [6.03, 8.2, 29.75], [3.78, 0.32, 29.7]], "relaxed_positions_A": [[4.77, 6.88, 6.82], [6.07, 9.22, 7.64], [6.08, 4.57, 7.66], [4.72, 2.28, 6.86], [1.7, 4.58, 9.41], [3.41, 6.88, 9.26], [3.31, 2.25, 9.3], [1.68, 9.18, 9.41], [4.89, 2.23, 11.68], [0.0, 4.54, 11.68], [0.0, 9.17, 11.68], [4.89, 6.86, 11.69], [1.63, 9.17, 13.99], [3.26, 2.25, 13.99], [3.26, 6.87, 13.99], [1.63, 4.56, 14.0], [4.89, 6.88, 16.3], [0.0, 9.19, 16.31], [0.0, 4.57, 16.31], [4.89, 2.26, 16.31], [1.63, 4.58, 18.61], [3.26, 6.89, 18.62], [3.26, 2.27, 18.62], [1.63, 9.21, 18.62], [4.89, 2.28, 20.92], [0.0, 4.6, 20.93], [0.0, 9.22, 20.93], [4.89, 6.91, 20.93], [1.63, 9.23, 23.23], [3.26, 2.3, 23.24], [3.26, 6.92, 23.24], [1.63, 4.61, 23.24], [4.83, 6.85, 25.58], [6.51, 9.15, 25.53], [6.44, 4.56, 25.46], [4.86, 2.23, 25.54], [1.38, 4.24, 27.95], [4.32, 6.94, 28.38], [3.82, 2.59, 28.11], [1.37, 9.01, 28.04], [3.65, 2.7, 41.2], [1.65, 4.12, 41.2], [1.57, 1.87, 40.15], [5.91, 3.41, 40.2], [1.55, 4.19, 38.76], [3.76, 2.63, 38.76], [5.91, 3.41, 37.53], [1.57, 1.87, 37.51], [3.74, 2.64, 36.22], [1.56, 4.18, 36.22], [1.56, 1.87, 34.91], [5.91, 3.41, 34.91], [1.57, 4.17, 33.64], [3.73, 2.64, 33.62], [5.9, 3.42, 32.34], [1.57, 1.87, 32.28], [3.74, 2.63, 30.99], [1.52, 4.2, 31.08], [1.51, 1.84, 29.65], [5.9, 3.44, 29.73], [5.82, 5.78, 41.2], [3.83, 7.2, 41.2], [3.74, 4.95, 40.15], [1.57, 6.49, 40.2], [3.72, 7.28, 38.76], [5.93, 5.71, 38.76], [1.57, 6.49, 37.53], [3.74, 4.95, 37.51], [5.91, 5.72, 36.22], [3.74, 7.26, 36.22], [3.74, 4.95, 34.91], [1.56, 6.49, 34.91], [3.73, 7.26, 33.61], [5.91, 5.72, 33.61], [1.57, 6.49, 32.29], [3.74, 4.95, 32.33], [5.89, 5.76, 31.0], [3.78, 7.25, 31.0], [3.66, 4.83, 29.76], [1.56, 6.48, 29.66], [1.48, 8.86, 41.2], [6.0, 1.04, 41.2], [5.91, 8.03, 40.15], [3.74, 0.33, 40.2], [5.89, 1.11, 38.76], [1.58, 8.79, 38.76], [3.74, 0.33, 37.53], [5.91, 8.03, 37.51], [1.56, 8.8, 36.22], [5.91, 1.1, 36.22], [5.91, 8.03, 34.91], [3.74, 0.33, 34.91], [5.92, 1.11, 33.63], [1.57, 8.82, 33.64], [3.75, 0.33, 32.33], [5.91, 8.04, 32.34], [1.64, 8.75, 31.11], [5.89, 1.15, 31.06], [6.1, 8.24, 29.76], [3.8, 0.32, 29.71]], "largest_force_eV_per_A": 0.017}, "notes_on_the_results": {"warnings": ["The Fermi level has reached r²SCAN's own conduction band, whose carriers hold it back, so the barriers are less sure. The edges are read just behind the relaxed atoms.", "A negative barrier's size isn't reliable, since the edges were corrected after the charge had settled, and the k-mesh misses the band's extremum. It means that there is little or no barrier, and that the other is about the gap."]}, "run_times": ["structure search with the learned potential PET-MAD and D3 (100 atoms): 321 s on 16 vCPUs (AMD EPYC).", "r²SCAN+rVV10 potentials and edges of a bulk crystal in our DFT code (4 atoms): 4 s on 16 vCPUs (AMD EPYC).", "HSE06 band edges of a bulk crystal in our DFT code (4 atoms): 8 s on 16 vCPUs (AMD EPYC).", "r²SCAN+rVV10 relaxation of a slab in our DFT code, 5 runs (40 to 100 atoms): 37 to 550 s each on 16 vCPUs (AMD EPYC).", "r²SCAN+rVV10 single point of a slab in our DFT code, 5 runs (40 to 100 atoms): 74 to 464 s each on 16 vCPUs (AMD EPYC)."]}